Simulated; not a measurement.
{"formula": "K3GdV2O8", "space_group": "P2_1/m", "property": "phonon spectrum", "method": {"name": "harmonic phonons by finite displacements in r²SCAN", "program": "The DFT code for the forces and phonopy 4.13 for the interpolation, with our own scripts for the force constants and sums", "known_error": "In our tests of r²SCAN on magnetic insulators, mostly with a U, the highest optical frequency at Γ, without any longitudinal shift, was typically 1% from the measured one and at worst 35% (17 crystals), and the entropy, which lacks the spins' part, up to 22% too low (4)."}, "notes": ["The force constants are from frozen waves at 8 distinct wavevectors, on a superlattice that is at least 11 Å across.", "The LO–TO splitting is from Born charges and ε∞ found by perturbation theory with PBEsol+U, on the crystal as relaxed in PBEsol+U, with a U of 2.4 eV on V, so the longitudinal modes and the highest frequency are less sure than the rest.", "The optical frequencies at Γ are without the shift of the longitudinal modes.", "The sums over the modes are given whether or not the crystal survives to each temperature, and leave out anharmonicity, thermal expansion and the spins' part.", "An instability between the calculated wavevectors could be missed, as could a weak one to a uniform strain.", "The Debye temperature is that of a Debye spectrum with the same mean frequency, and can lie far from the usual one, which rests on the sound waves.", "The dispersion's lines are in the reciprocal axes of the conventional cell, and run from Γ up to the wave that doubles the primitive cell. A point with * is interpolated, which is least sure for the lowest branches, and can make a real mode imaginary. At ζ = 0 the longitudinal modes have their shift for that direction.", "Wavevectors q are in the reciprocal axes of the conventional cell.", "The remaining notes are on the crystal's structure and ground state.", "In a wide-gap oxide of Ti, V, Nb, Ta, Mo or W, the gap in r²SCAN is typically 0 to 15% below the measured edge of absorption, by our tests.", "r²SCAN can choose the wrong magnetic order, or give one to a crystal that really has none."], "caution": "The crystal's structure or ground state is in some doubt; see the notes after the results.", "values": {"has_imaginary_modes": false, "highest_frequency_cm-1": 939, "optical_frequencies_at_gamma_cm-1": [39, 55, 60, 66, 70, 79, 80, 85, 86, 91, 91, 95, 99, 104, 106, 109, 116, 116, 123, 125, 133, 136, 136, 145, 146, 147, 153, 155, 155, 158, 159, 167, 175, 176, 177, 183, 189, 190, 196, 209, 212, 216, 216, 217, 229, 305, 323, 326, 329, 332, 339, 346, 353, 359, 367, 376, 382, 382, 382, 385, 388, 395, 423, 432, 435, 777, 777, 782, 793, 793, 801, 837, 840, 848, 852, 874, 883, 889, 900, 908, 925], "highest_longitudinal_frequency_at_gamma_cm-1": 939, "frequencies_at_zone_boundary_cm-1": {"q = (1/2, 0, 0)": [26, 40, 43, 46, 64, 68, 69, 71, 73, 76, 92, 94, 94, 94, 100, 100, 108, 112, 120, 120, 122, 124, 134, 137, 138, 140, 145, 146, 151, 153, 154, 157, 159, 161, 164, 170, 172, 175, 182, 191, 192, 195, 213, 213, 216, 216, 228, 232, 307, 320, 324, 333, 338, 343, 347, 350, 350, 363, 371, 374, 378, 387, 391, 392, 394, 421, 432, 434, 776, 777, 782, 793, 793, 798, 842, 847, 854, 869, 881, 887, 894, 902, 934, 934], "q = (0, 0, 1/2)": [26, 32, 38, 47, 60, 67, 74, 82, 84, 84, 85, 88, 90, 92, 95, 103, 106, 113, 118, 121, 121, 125, 126, 134, 134, 134, 136, 140, 143, 146, 147, 150, 154, 163, 169, 170, 179, 179, 179, 188, 190, 204, 211, 214, 216, 217, 241, 252, 309, 325, 330, 330, 338, 345, 346, 347, 359, 368, 368, 382, 383, 383, 386, 389, 393, 425, 432, 440, 776, 778, 786, 792, 793, 828, 838, 848, 853, 875, 877, 887, 900, 907, 922, 928], "q = (1/2, 0, 1/2)": [36, 46, 51, 56, 59, 69, 71, 79, 82, 82, 83, 90, 93, 98, 106, 110, 112, 113, 120, 123, 127, 129, 130, 132, 133, 142, 145, 146, 147, 152, 152, 157, 158, 167, 168, 169, 170, 175, 179, 182, 190, 192, 207, 212, 215, 216, 217, 242, 310, 324, 333, 335, 337, 342, 349, 349, 351, 361, 365, 373, 378, 388, 389, 391, 396, 422, 431, 434, 776, 778, 786, 792, 793, 817, 838, 851, 856, 857, 885, 886, 898, 908, 923, 936], "q = (0, 1/2, 1/2)": [46, 46, 67, 67, 71, 71, 72, 72, 86, 86, 93, 93, 98, 98, 102, 102, 108, 108, 122, 122, 129, 129, 135, 135, 138, 138, 145, 145, 154, 154, 164, 164, 170, 170, 172, 172, 179, 179, 182, 182, 196, 196, 200, 200, 222, 222, 238, 238, 307, 307, 321, 321, 341, 341, 348, 348, 357, 357, 376, 376, 379, 379, 396, 396, 412, 412, 435, 435, 782, 782, 804, 804, 805, 805, 849, 849, 860, 860, 877, 877, 901, 901, 923, 923], "q = (0, 1/2, 0)": [47, 47, 61, 61, 72, 72, 84, 84, 88, 88, 97, 97, 102, 102, 107, 107, 114, 114, 124, 124, 128, 128, 133, 133, 141, 141, 143, 143, 149, 149, 161, 161, 165, 165, 169, 169, 178, 178, 186, 186, 193, 193, 199, 199, 219, 219, 238, 238, 310, 310, 324, 324, 341, 341, 349, 349, 367, 367, 368, 368, 377, 377, 391, 391, 412, 412, 434, 434, 782, 782, 804, 804, 811, 811, 849, 849, 858, 858, 878, 878, 901, 901, 922, 922], "q = (1/2, 1/2, 0)": [63, 63, 70, 70, 74, 74, 89, 89, 91, 91, 95, 95, 109, 109, 113, 113, 119, 119, 122, 122, 134, 134, 137, 137, 142, 142, 149, 149, 150, 150, 155, 155, 156, 156, 165, 165, 180, 180, 184, 184, 188, 188, 196, 196, 216, 216, 239, 239, 310, 310, 328, 328, 343, 343, 351, 351, 363, 363, 368, 368, 375, 375, 392, 392, 404, 404, 424, 424, 782, 782, 800, 800, 814, 814, 851, 851, 860, 860, 881, 881, 903, 903, 917, 917], "q = (1/2, 1/2, 1/2)": [65, 65, 68, 68, 74, 74, 77, 77, 91, 91, 94, 94, 101, 101, 112, 112, 116, 116, 119, 119, 130, 130, 138, 138, 144, 144, 146, 146, 150, 150, 160, 160, 165, 165, 173, 173, 177, 177, 180, 180, 191, 191, 198, 198, 218, 218, 240, 240, 308, 308, 321, 321, 341, 341, 352, 352, 362, 362, 369, 369, 378, 378, 394, 394, 407, 407, 425, 425, 782, 782, 799, 799, 811, 811, 850, 850, 863, 863, 877, 877, 902, 902, 920, 920]}, "dispersion_cm-1": {"(ζ, 0, 0)": {"ζ = 0": [0, 0, 0, 39, 55, 61, 66, 70, 79, 80, 86, 86, 91, 91, 95, 99, 104, 106, 110, 116, 116, 125, 126, 133, 136, 136, 146, 147, 147, 153, 155, 157, 158, 160, 167, 175, 176, 177, 186, 189, 196, 201, 212, 215, 217, 217, 229, 246, 305, 323, 326, 329, 332, 339, 346, 353, 359, 367, 376, 382, 382, 382, 385, 388, 395, 424, 435, 443, 777, 777, 782, 793, 793, 801, 837, 842, 852, 873, 874, 889, 891, 908, 924, 939], "ζ = 1/4*": [22, 28, 36, 47, 51, 62, 66, 71, 75, 84, 89, 92, 94, 96, 98, 99, 103, 104, 112, 117, 125, 125, 130, 131, 137, 137, 145, 146, 150, 154, 155, 157, 161, 161, 166, 167, 175, 176, 185, 191, 193, 196, 213, 215, 216, 216, 230, 239, 306, 321, 325, 333, 334, 340, 347, 351, 357, 366, 373, 376, 380, 384, 389, 390, 395, 423, 433, 439, 776, 777, 782, 793, 793, 799, 838, 845, 853, 872, 878, 887, 894, 904, 927, 938], "ζ = 1/2": [26, 40, 43, 46, 64, 68, 69, 71, 73, 76, 92, 94, 94, 94, 100, 100, 108, 112, 120, 120, 122, 124, 134, 137, 138, 140, 145, 146, 151, 153, 154, 157, 159, 161, 164, 170, 172, 175, 182, 191, 192, 195, 213, 213, 216, 216, 228, 232, 307, 320, 324, 333, 338, 343, 347, 350, 350, 363, 371, 374, 378, 387, 391, 392, 394, 421, 432, 434, 776, 777, 782, 793, 793, 798, 842, 847, 854, 869, 881, 887, 894, 902, 934, 934]}, "(0, ζ, 0)": {"ζ = 0": [0, 0, 0, 40, 55, 61, 69, 70, 80, 85, 86, 88, 91, 91, 98, 99, 104, 106, 109, 116, 117, 123, 125, 133, 136, 137, 145, 146, 147, 153, 155, 155, 159, 167, 175, 176, 177, 183, 185, 189, 190, 200, 209, 212, 217, 217, 229, 248, 306, 323, 326, 329, 339, 340, 349, 353, 359, 367, 376, 382, 382, 383, 385, 388, 395, 423, 432, 435, 777, 782, 788, 793, 801, 837, 840, 848, 852, 874, 883, 889, 899, 902, 908, 925], "ζ = 1/4*": [28, 32, 44, 61, 69, 72, 74, 78, 82, 87, 93, 93, 98, 99, 103, 107, 108, 113, 115, 117, 123, 124, 126, 132, 138, 142, 144, 144, 148, 149, 152, 157, 161, 162, 172, 174, 179, 182, 182, 186, 194, 201, 201, 208, 212, 227, 232, 241, 312, 316, 322, 329, 341, 342, 351, 352, 357, 365, 371, 378, 379, 385, 389, 390, 395, 424, 429, 435, 781, 783, 794, 797, 804, 828, 845, 850, 851, 871, 878, 881, 899, 904, 914, 924], "ζ = 1/2": [47, 47, 61, 61, 72, 72, 84, 84, 88, 88, 97, 97, 102, 102, 107, 107, 114, 114, 124, 124, 128, 128, 133, 133, 141, 141, 143, 143, 149, 149, 161, 161, 165, 165, 169, 169, 178, 178, 186, 186, 193, 193, 199, 199, 219, 219, 238, 238, 310, 310, 324, 324, 341, 341, 349, 349, 367, 367, 368, 368, 377, 377, 391, 391, 412, 412, 434, 434, 782, 782, 804, 804, 811, 811, 849, 849, 858, 858, 878, 878, 901, 901, 922, 922]}, "(0, 0, ζ)": {"ζ = 0": [0, 0, 0, 39, 55, 61, 66, 70, 79, 80, 86, 86, 91, 94, 95, 99, 104, 106, 116, 116, 121, 123, 125, 133, 136, 136, 145, 146, 147, 153, 155, 157, 158, 165, 167, 176, 177, 179, 183, 189, 196, 206, 212, 213, 215, 217, 229, 258, 305, 326, 326, 329, 332, 339, 346, 353, 359, 367, 376, 382, 382, 382, 385, 388, 395, 426, 435, 437, 777, 777, 782, 793, 793, 834, 837, 847, 852, 874, 875, 889, 899, 908, 918, 927], "ζ = 1/4*": [16, 21, 37, 47, 56, 61, 65, 72, 80, 81, 85, 86, 91, 93, 100, 103, 106, 107, 116, 119, 121, 123, 126, 133, 135, 136, 141, 145, 145, 150, 151, 152, 157, 164, 168, 171, 176, 181, 185, 190, 190, 203, 212, 215, 216, 217, 233, 256, 307, 326, 329, 329, 334, 343, 346, 351, 359, 368, 372, 381, 382, 384, 386, 389, 394, 426, 433, 439, 776, 777, 784, 792, 793, 831, 837, 848, 853, 874, 876, 888, 900, 907, 920, 927], "ζ = 1/2": [26, 32, 38, 47, 60, 67, 74, 82, 84, 84, 85, 88, 90, 92, 95, 103, 106, 113, 118, 121, 121, 125, 126, 134, 134, 134, 136, 140, 143, 146, 147, 150, 154, 163, 169, 170, 179, 179, 179, 188, 190, 204, 211, 214, 216, 217, 241, 252, 309, 325, 330, 330, 338, 345, 346, 347, 359, 368, 368, 382, 383, 383, 386, 389, 393, 425, 432, 440, 776, 778, 786, 792, 793, 828, 838, 848, 853, 875, 877, 887, 900, 907, 922, 928]}}, "density_of_states": {"bin_width_cm-1": 50, "percent_of_modes": [2, 14, 19, 16, 7, 0, 9, 11, 4, 0, 0, 0, 0, 0, 0, 5, 4, 6, 4]}, "mean_frequency_cm-1": 327, "mean_frequency_by_element_cm-1": {"K": 125, "Gd": 123, "V": 429, "O": 402}, "debye_temperature_of_the_mean_frequency_K": 627, "widest_gap_cm-1": 331, "branch_groups": [{"branches": 48, "range_cm-1": [0, 260], "kinetic_energy_percent": {"O": 39, "K": 37, "Gd": 12, "V": 11}}, {"branches": 20, "range_cm-1": [305, 445], "kinetic_energy_percent": {"O": 86, "V": 13}}, {"branches": 16, "range_cm-1": [776, 939], "kinetic_energy_percent": {"O": 75, "V": 25}}], "zero_point_energy_meV_per_atom": 60.8, "vibrational_free_energy_meV_per_atom": {"50 K": 60, "100 K": 58, "200 K": 44, "298 K": 21, "600 K": -84, "1000 K": -280}, "vibrational_entropy_J_per_K_mol_atoms": {"50 K": 2.7, "100 K": 8.4, "200 K": 18.2, "298 K": 25.5, "600 K": 40.6, "1000 K": 52.7}, "isochoric_heat_capacity_J_per_K_mol_atoms": {"50 K": 5.3, "100 K": 11.2, "200 K": 16.9, "298 K": 19.7, "600 K": 23.1, "1000 K": 24.2}, "isochoric_specific_heat_at_298_K_J_per_g_K": 0.546, "mean_on_site_force_constant_N_per_m": {"K": 41, "Gd": 191, "V": 833, "O": 227}, "rms_displacement_along_one_axis_at_298_K_Å": {"K": 0.136, "Gd": 0.089, "V": 0.084, "O": 0.133}, "rms_displacement_along_one_axis_at_0_K_Å": {"K": 0.063, "Gd": 0.035, "V": 0.04, "O": 0.069}, "rms_displacement_by_axis_at_298_K_Å": {"K": {"a": 0.114, "b": 0.158, "c": 0.132}, "Gd": {"a": 0.095, "b": 0.089, "c": 0.083}, "V": {"a": 0.085, "b": 0.087, "c": 0.079}, "O": {"a": 0.134, "b": 0.143, "c": 0.123}}}, "structure": {"cell": {"a": 7.499, "b": 5.91, "c": 9.796, "beta": 90.73}, "sites": [["K", "2e", -0.0027, 0.25, 0.3085], ["K", "2e", 0.1351, 0.25, 0.9163], ["K", "2e", 0.6886, 0.25, 0.5801], ["Gd", "2e", 0.4917, 0.25, 0.2112], ["V", "2e", 0.2622, 0.25, 0.5898], ["V", "2e", 0.6881, 0.25, 0.9244], ["O", "2e", 0.0391, 0.25, 0.5948], ["O", "2e", 0.3326, 0.25, 0.4237], ["O", "2e", 0.4701, 0.25, -0.0337], ["O", "2e", 0.7952, 0.25, 0.079], ["O", "4f", 0.2602, 0.5123, 0.1685], ["O", "4f", 0.3416, 0.0116, 0.6718]], "relaxed_in": "r²SCAN", "starting_structure": "a guess, made by putting other elements into another crystal's structure, and relaxing or resizing it with learned potentials"}, "ground_state": {"method": "r²SCAN", "program": "dft", "energy_above_hull_meV_per_atom": 0, "magnetic_order": "ferromagnetic", "kind_of_order_is_decided_in_this_method": false}, "notes_on_the_results": {"notes": ["The zone's boundary is listed only where a wave doubles the cell. The softest mode there has 42% of its kinetic energy on O, 36% on Gd and 12% on V, and moves the atoms mostly along b. O moves furthest.", "The forces are those of its calculated ferromagnetic order at 0 K.", "The remaining notes are on the crystal's structure and ground state.", "The crystal's relaxation moved far from the starting structure.", "The magnetic order is undecided, since the lowest states are too close to rank with confidence."]}, "run_times": {"this_property": ["r²SCAN single point, 215 runs (spin-polarised): from 18 s (28 atoms, 32 k-points) to 3.2 min (56 atoms, 16 k-points) on 16 vCPUs, summing to 4.5 h.", "PBEsol+U single point (28 atoms, 24 k-points, spin-polarised): 59 s on 4 vCPUs (Intel Xeon).", "PBEsol+U single point (28 atoms, 90 k-points, spin-polarised): 16 s on 16 vCPUs (AMD EPYC).", "PBEsol+U relaxation (28 atoms, 24 k-points, spin-polarised, 5 steps): 36 s on 16 vCPUs (Intel Xeon).", "PBEsol+U single point with band energies, 2 runs (28 atoms, 90 k-points, spin-polarised): 21 s (bands at 31 k-points) and 29 s (bands at 75 k-points) on 16 vCPUs (AMD EPYC).", "PBEsol+U DFPT permittivity and Born charges with their ground state (28 atoms, 24 k-points, further k-points of its own for the field's response, spin-polarised): 47 s on 16 vCPUs (AMD EPYC).", "phonopy, phonon spectrum and thermal properties from given force constants (28 atoms): 9 s on 4 vCPUs (AMD EPYC).", "phonopy, phonon density of states from given force constants (28 atoms): 5 s on 4 vCPUs (AMD EPYC).", "phonopy, phonon dispersion from given force constants (28 atoms): 2 s on 4 vCPUs (AMD EPYC).", "Together these used 72 vCPU-hours."]}}